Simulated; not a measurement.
{"reaction": "Pt(acac)2 + BH3 → PtH(acac) + BH2OC(CH3)(CHC(CH3)(O))", "what": "Exchange of ligands in the gas: acac on Pt changes places with H on the B of BH3.", "abbreviations": {"acac": "acetylacetonate, C5H7O2"}, "about": "One reaction of two uncharged molecules in the gas. The first is a precursor for atomic layer or chemical vapour deposition, a fragment of one or the product of its earlier exchanges, and the other a co-reactant, etchant, by-product or radical that it may meet. Such reactions run where doses overlap, and are only analogues of those on a surface. The reaction was listed by rule, so the same pair may react faster in another way, and its molecules may never have been made. Each is taken as a monomer, though some, such as BH3 and many of Al's, dimerise. Formulas show which atoms are joined, and no multiple bonds.", "method": {"program": "PySCF 2.15.1, in Gaussian basis sets with density fitting. Elements beyond Kr have scalar-relativistic core potentials, and lighter ones no relativity.", "search": "The learned potential OrbMol-v2 searched each molecule's shapes, conformers and spins. It sought the path from random guesses with the bonds half made, and by drawing the free molecules together, and followed each saddle down on both sides. Isomers of one complex are taken to interconvert freely.", "structures": "The lowest few forms of each molecule and the lowest path's saddles were relaxed in ωB97X-D3(BJ), in def2-TZVP with def2-SVP on C and H. So were that path's intermediates, and the reactants' complex and the deepest one where the potential binds them by over 34 kJ/mol, in one whole spin. That functional also gave the harmonic vibrations (by finite differences), the dipoles, the Mayer bond orders and the Hirshfeld charges, whose free atoms are spherical, spin-restricted Hartree–Fock ones.", "energies": "Single points on those structures in def2-TZVPD, with no counterpoise correction. ωB97M-V is the main method, and each molecule has the spin that is lowest in it. Open shells are unrestricted, and so is a singlet saddle, pair's complex or molecule with a partly filled d shell, where ωB97X-D3(BJ) finds that lower. Those states were tested for stability only in that functional, from which the others start. The d⁰ molecules of Cr, Ru and Os were tested too, unless a doubt says otherwise, but are taken as open shells only where all four functionals prefer that by 8 kJ/mol or more, since exact exchange favours it. Other singlet molecules are restricted and untested. r²SCAN has no exact exchange, and usually puts barriers too low. Spin–orbit coupling is left out, but for the levels of free O, OH and halogen atoms, which are from separate first-order PBE0 runs in our DFT code.", "thermal_terms": "Ideal gases at 1 bar, of rigid rotors with unscaled harmonic vibrations, each in one conformer. The entropy of modes under about 100 cm⁻¹ is damped by Grimme's formula. All the methods share these terms.", "rates": "Transition-state theory from the free reactants over each saddle, with Eckart's tunnelling. That is in series with their meeting, as hard spheres 5 Å across, and with the products' parting, by detailed balance with such a meeting (or for a single product, with its falling apart at kT/h). They're forward rates, in the limit of high pressure, with any complex in a steady state. An error of 10 kJ/mol changes one eightfold at 300 °C. The shared entropies' error can be tenfold too, and isn't in the spread."}, "known_errors": ["Against measurements on small molecules, ωB97M-V missed three of our five marks. Its reaction enthalpies are off by 7 kJ/mol on average (8%) in 27 cases with no transition metal, which passed, and by 20 (24%) in 14 with one, which missed. Its 16 rates of abstraction are off threefold on average, which passed. Its 12 other rates are off twentyfold, and their changes between like cases by 106%, which missed. The worst are its only two of transition metals: Ti(NMe2)4 with NH3 is ten million times too slow, for no known reason, and Fe(CO)4 with H2, which changes spin, 20,000 times too fast. Its 20 activation energies are off by 7 kJ/mol (42%), which missed. In that order CCSD(T), which lacks that Ti case, is off by 6%, 16%, elevenfold, eightfold and 21%. Four more cases have no calculated rate. Nearly all the rates are of silanes and germanes, and none is of Mo, W, Ru, Rh or Ir, nor of an exchange between centres, a silylation, an addition to an oxo or a transfer of O.", "In 47 random cases with a rate, most of them small, a separate search from other random starts gave one over ten times higher in 1 (2%), by 300,000 times, and over ten times lower in 2.", "DFT refines only the potential's lowest saddle for a stage, unless that fails. "], "molecules": {"Pt(acac)2": {"spin": "singlet", "reacting_bonds": ["Pt–O 1.99 Å, order 0.60; summed over that group's 2 donor atoms, 1.21"], "charges_e": ["Pt +0.34"], "dipole_D": 0.0, "symmetry_number": 4}, "BH3": {"spin": "singlet", "reacting_bonds": ["B–H 1.20 Å, order 0.98"], "charges_e": ["B +0.18"], "dipole_D": 0.0, "symmetry_number": 6}, "PtH(acac)": {"spin": "singlet", "reacting_bonds": ["Pt–H 1.54 Å, order 0.98"], "charges_e": ["Pt +0.15"], "dipole_D": 2.88, "symmetry_number": 1}, "BH2OC(CH3)(CHC(CH3)(O))": {"spin": "singlet", "reacting_bonds": ["B–O 1.53 Å, order 0.79; summed over that group's 2 donor atoms, 1.58"], "charges_e": ["B +0.06"], "dipole_D": 5.1, "symmetry_number": 1}}, "reaction_enthalpy_at_298_K_kJ_mol": {"ωB97M-V": -20.0, "PW6B95-D3(BJ)": -21.1, "PBE0-D3(BJ)": -19.6, "r²SCAN-D4": 0.9, "range": "22.0 kJ/mol, 143% of their mean size", "signs": "too near zero to tell"}, "of_which_zero_point_kJ_mol": 6.8, "reaction_entropy_at_298_K_J_mol_K": 69.9, "ωB97M-V_reaction_free_energy_at_1_bar_kJ_mol": {"100 °C": -46.4, "200 °C": -53.7, "300 °C": -61.0, "400 °C": -68.2}, "paths": [{"whole_spin": "singlet", "tries": 316, "path": "The lowest found. A lower one may exist.", "stages": [{"saddle_between": "the reactants' complex and the products' complex, by descents in DFT", "imaginary_mode_cm-1": "328i", "enthalpy_over_the_free_reactants_at_298_K_kJ_mol": {"ωB97M-V": 24.2, "PW6B95-D3(BJ)": 21.6, "PBE0-D3(BJ)": 21.8, "r²SCAN-D4": 22.8, "range": "2.6 kJ/mol, 12% of their mean size", "signs": "agree"}, "of_which_zero_point_kJ_mol": 12.6, "entropy_at_298_K_J_mol_K": -145.6, "parting": ["Pt–O 2.01 Å, order 0.54; summed over that group's 2 donor atoms, 0.73", "B–H 1.24 Å, order 0.86"], "forming": ["Pt–H 2.10 Å, order 0.12", "B–O 1.62 Å, order 0.57"], "charge_on_the_first_reactants_atoms_e": 0.35, "structure_Å": "Pt 0.00 0.00 0.00; C 1.79 0.18 3.90; H 2.85 0.25 4.14; H 1.27 1.12 4.11; H 1.35 -0.62 4.52; C 1.58 -0.21 2.45; O 0.57 0.31 1.90; C 2.54 -1.07 1.84; H 3.49 -1.17 2.36; C 2.38 -1.80 0.69; C 3.52 -2.56 0.07; H 3.63 -2.23 -0.98; H 4.46 -2.41 0.61; H 3.26 -3.63 0.05; O 1.25 -1.94 0.03; C -1.09 4.01 -0.89; H -1.80 4.15 -0.06; H -1.48 4.49 -1.80; H -0.14 4.49 -0.60; C -0.86 2.53 -1.09; O -0.39 1.94 -0.05; C -1.15 1.93 -2.32; H -1.54 2.58 -3.10; C -0.99 0.57 -2.64; C -1.34 0.08 -4.02; H -2.12 -0.70 -3.93; H -0.46 -0.39 -4.48; H -1.71 0.88 -4.67; O -0.55 -0.34 -1.87; B -0.07 -2.57 0.73; H -0.26 -3.63 0.18; H -1.00 -1.78 0.48; H 0.14 -2.61 1.92"}], "lowest_complexes_found": [{"what": "the products' complex", "enthalpy_over_the_free_reactants_at_298_K_kJ_mol": {"ωB97M-V": -161.8, "PW6B95-D3(BJ)": -159.2, "PBE0-D3(BJ)": -163.4, "r²SCAN-D4": -149.2, "range": "14.2 kJ/mol, 9% of their mean size", "signs": "agree"}, "entropy_at_298_K_J_mol_K": -128.8, "parting": ["Pt–O 2.93 Å, order 0.00", "B–H 3.00 Å, order 0.00"], "forming": ["Pt–H 1.54 Å, order 1.00", "B–O 1.48 Å, order 0.91; summed over that group's 2 donor atoms, 1.81"], "other_bonds_between_the_two": ["Pt–B 2.50 Å, order 0.33", "Pt–H 1.67 Å, order 0.40"], "charge_on_the_first_reactants_atoms_e": 0.1}, {"what": "the reactants' complex", "enthalpy_over_the_free_reactants_at_298_K_kJ_mol": {"ωB97M-V": -62.3, "PBE0-D3(BJ)": -67.5, "r²SCAN-D4": -63.0, "range": "5.2 kJ/mol, 8% of their mean size", "signs": "agree"}, "entropy_at_298_K_J_mol_K": -132.7, "parting": ["Pt–O 2.01 Å, order 0.55; summed over that group's 2 donor atoms, 1.10", "B–H 1.21 Å, order 0.97"], "forming": ["Pt–H 3.09 Å, order 0.00", "B–O 3.21 Å, order 0.00"], "other_bonds_between_the_two": ["C–B 1.83 Å, order 0.56"], "charge_on_the_first_reactants_atoms_e": 0.39}]}], "rates": {"°C": [100, 200, 300, 400], "log10_rate_constant_cm3_per_molecule_and_s": {"ωB97M-V": [-17.4, -16.5, -15.9, -15.5], "PW6B95-D3(BJ)": [-17.0, -16.2, -15.7, -15.3], "PBE0-D3(BJ)": [-17.1, -16.3, -15.7, -15.3], "r²SCAN-D4": [-17.2, -16.4, -15.8, -15.4], "range": [0.4, 0.3, 0.2, 0.2]}, "ωB97M-V_log10_chance_per_collision": [-8.2, -7.4, -6.8, -6.4], "ωB97M-V_limited_at_300_°C_by": "a saddle", "ωB97M-V_tunnelling_factor_at_the_highest_saddle": [1.1, 1.0, 1.0, 1.0]}, "doubts": ["Some of these results are doubtful; see the notes after them."], "notes_on_the_results": {"doubts": ["A complex didn't converge in PW6B95-D3(BJ).", "At 100 °C and 1 bar a complex's free energy in ωB97M-V is 67 kJ/mol under both the free reactants' and the products'. So once collisions have cooled it the pair can be held there, and the products may come far more slowly than this rate, which counts only free reactants."]}, "run_times": ["search over shapes, conformers and spins, with the learned potential OrbMol-v2 (29 atoms): 145 s on 16 vCPUs (AMD EPYC).", "ωB97X-D3(BJ) relaxations and vibrations, and single points in four functionals, in PySCF (29 atoms): 3,255 s on 16 vCPUs (AMD EPYC).", "search over shapes, conformers and spins, with the learned potential OrbMol-v2, 3 runs (4 to 17 atoms): 12 to 78 s each on 4 vCPUs (AMD EPYC, Intel Xeon).", "ωB97X-D3(BJ) relaxations and vibrations, and single points in four functionals, in PySCF (4 atoms): 14 s on 4 vCPUs (AMD EPYC).", "ωB97X-D3(BJ) relaxations and vibrations, and single points in four functionals, in PySCF, 2 runs (16 to 17 atoms): 438 to 1,470 s each on 8 vCPUs (AMD EPYC).", "search for a reaction's path, with the learned potential OrbMol-v2, 2 runs (33 atoms): 1,562 to 2,827 s each on 16 vCPUs (AMD EPYC).", "ωB97X-D3(BJ) saddle search and vibrations, and single points in four functionals, in PySCF (33 atoms): 10,235 s on 16 vCPUs (AMD EPYC).", "ωB97X-D3(BJ) relaxation of a complex, its vibrations, and single points in four functionals, in PySCF, 2 runs (33 atoms): 8,495 to 17,265 s each on 16 vCPUs (AMD EPYC)."]}